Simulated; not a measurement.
{"series": "Local modes of N_O–N_O in rock-salt MgO, by charge", "what_changes": "the charge", "about": "These values are gathered from the members' own records, and the series may have further members that aren't given here. A pair of members is compared in the methods that have both. The methods disagree on it if two put it in opposite orders, each by more than any stated margin, and it's otherwise too close to tell if one is within that margin. Signs are counted likewise. A percentage is null where the mean size is within the margin. Agreement between methods doesn't show that they're right.", "quantities": [{"quantity": "the harmonic wavenumber of the highest local vibrational mode of the defect's light atoms and their neighbours, in cm⁻¹", "methods_and_checks": ["Plane-wave PAW DFT in VASP, by finite displacements, in cells of 64 to 224 sites. Each method relaxes the defect itself, on one fixed lattice. A mode counts as local only outside the host's phonon bands, so a defect with none may still vibrate faster than one whose mode lies in a gap between them. Another method's value is for the mode that is highest in r²SCAN, though it may not be that method's own highest. It's r²SCAN's value times their ratio, which may be from a smaller cell or fewer k-points. A small v is a vacancy. For modes of heavier atoms, r²SCAN passed a check against 45 measured lines in semiconductors, with none in an oxide. It found no mode for one. Its harmonic values of the rest were 2.0% off on average and 9% at worst, and its changes between defects in one host were 8% off, with the right sign in 269 of the 270 that were over 3%. HSE06 was about 2% off, and PBEsol and RPBE 3 to 4% too low."], "members": [{"member": "+2", "note": "In r²SCAN it lies 88% above the host's phonon bands. The light atom with the largest share is N (50%), which is nearest to N at 1.31 Å and Mg at 2.01 Å.", "r²SCAN": 1319.0, "HSE06": 1412.0, "PBEsol": 1300.0, "RPBE": 1260.0}, {"member": "+3", "note": "In r²SCAN it lies 161% above the host's phonon bands. The light atom with the largest share is N (51%), which is nearest to N at 1.19 Å and Mg at 2.15 Å.", "r²SCAN": 1836.0, "HSE06": 1968.0, "PBEsol": 1777.0, "RPBE": 1747.0}, {"member": "+4", "note": "In r²SCAN it lies 201% above the host's phonon bands. The light atom with the largest share is N (51%), which is nearest to N at 1.13 Å and Mg at 2.17 Å.", "r²SCAN": 2112.0, "HSE06": 2303.0, "PBEsol": 2034.0, "RPBE": 2005.0}], "agreement": {"margin": 10.0, "all methods": {"on_each_member's_sign": {"agree": 3, "disagree": 0}, "on_each_pair's_order": {"agree": 3, "disagree": 0}}, "HSE06 against r²SCAN": {"on_each_member's_sign": {"agree": 3, "disagree": 0}, "on_each_pair's_order": {"agree": 3, "disagree": 0}, "mean_difference": 139.0, "mean_absolute_difference_as_percent_of_the_mean_size": 7.9, "mean_absolute_difference_in_changes_between_members_as_percent_of_their_mean_size": 12.4}, "PBEsol against r²SCAN": {"on_each_member's_sign": {"agree": 3, "disagree": 0}, "on_each_pair's_order": {"agree": 3, "disagree": 0}, "mean_difference": -52.0, "mean_absolute_difference_as_percent_of_the_mean_size": 3.0, "mean_absolute_difference_in_changes_between_members_as_percent_of_their_mean_size": 7.4}, "RPBE against r²SCAN": {"on_each_member's_sign": {"agree": 3, "disagree": 0}, "on_each_pair's_order": {"agree": 3, "disagree": 0}, "mean_difference": -85.0, "mean_absolute_difference_as_percent_of_the_mean_size": 4.8, "mean_absolute_difference_in_changes_between_members_as_percent_of_their_mean_size": 6.1}}}]}